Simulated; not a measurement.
{"film": "amorphous In–Ga–Zn oxide (In:Ga:Zn = 1:1:4)", "defect": "one added O", "series": "Added O atoms in amorphous In–Ga–Zn oxide (In:Ga:Zn = 1:1:4), from site to site", "method": "Plane-wave PAW DFT in our DFT code, at the one k-point (¼, ¼, ¼) and at the film's own fixed lattice. r²SCAN found the structures, with the middle of a smooth cutoff at 330 eV in the searches and then at 540 eV. HSE06, DD-PBE0 and HISS are single points at those structures, at 510 eV. DD-PBE0 has 1/ε∞ = 0.272 of exact exchange, by the film's calculated ε∞, and HISS is a double range-separated hybrid. An even number of electrons was relaxed without spin, and then tested for a lower magnetic state in r²SCAN, but in the hybrids only at a peroxide's saddles with a narrow gap. \"HSE06, relaxed\" is no single point, but has each structure converged again in HSE06. At each charge DFT relaxed starting structures about the site. Where a first round of those gave a form of the wanted sort, with an even number of electrons, a learned potential proposed more. The lowest form of that sort was taken, which needn't be the lowest in the cell. Where hops were searched, it then settled, step by step, into any lower minimum that it reaches with its charge kept, either over less than 0.2 eV or, if that minimum is no hop away, by a way no higher than its lowest hop. The film wasn't annealed about it. At −2 the added O is an oxide ion like the rest, and is taken to be the one that is left over when all O are matched to the perfect film's sites by the least movement. At 0 two O are bonded, as a peroxide. The first starts lay within about 3.5 Å of the chosen O, and were followed wherever they relaxed to. The charge −1, which has one hole within 4.2 Å of the added O, was searched from their forms. A single hole counts as trapped if two atoms have at least 0.45 of its spin in r²SCAN, by Hirshfeld's moments. r²SCAN tends to spread a hole, and to distort the film too little about it. It may find none where a hybrid would, and the hybrids' single points may bind one too weakly. That, or a missed form, would make the correlation energy U too low. So a hole was also relaxed in HSE06 directly, with the metals pushed back from one O near the defect, and the spin set there. It began from r²SCAN's lowest minimum, or from the form with no hole, and r²SCAN's starts may include its result. In \"HSE06, relaxed\", levels and comparisons between sites take the lower of the two forms, unless that hole went over 4.2 Å away. Where it's over 0.1 eV the lower, those comparisons leave out the other methods' values that involve this charge, as a film's means always do. They leave out those values in every method where HSE06's hole didn't stay at the defect, and r²SCAN's lies over 0.2 eV above one that spread or went elsewhere. A hop moves the defect by over 1.5 Å, or changes which anions are bonded to each other. It keeps its charge all the way, and in r²SCAN has a barrier back of at least 0.15 eV. Ways on which the charge leaves for a band weren't aimed at, and don't count. An oxide ion often moves by pushing on the next, so any O within 3 Å of it may make that move. But where the spare's own place moves no more than 1.5 Å, it's called a rearrangement, and isn't ranked among the ion's hops. A peroxide's paths were searched without spin, so a lower one on which its two holes part would be missed. A hop's barrier is r²SCAN's highest saddle over the start, with no zero-point energy or correction for images. Where it has several, those within 0.1 eV of that one were tested too, and some lower ones, as where its prefactor is large. So was every saddle at which a peroxide's bond is over 1.6 Å long, or shared with a third O, as the hybrids raise those. Its rate adds the waiting time over any of them that lengthens the wait by a quarter or more in some method. An untested one may still be the slowest. A rate is along that one way, and counts no time in any minimum but the start. A hop's end may fall further. A single hop may be undone, so these aren't the activation energies of diffusion. Climbing-image nudged elastic bands (NEBs) ran towards the likeliest neighbouring minima. A saddle was sought at each hump, and any that converged was relaxed down both sides, until saddles, or NEBs with no hump, joined the two ends, or a few rounds had run. The lowest hops found are given, with each sort of end in turn. Rates are from harmonic transition-state theory with quantum modes and no thermal expansion, times Skodje and Truhlar's tunnelling factor for a parabolic barrier. A prefactor is one saddle's rate divided by exp(−barrier/kT), so it includes the zero-point energy, which the barrier leaves out. Every method's rate has r²SCAN's prefactor, in which any other mode within 15 cm⁻¹ of zero counts as 15. The modes are the whole cell's, at the lower cutoff. Structures and charges are r²SCAN's. A way that was still unjoined after a few rounds of NEBs was dropped, unless those put it under every joined hop, in which case more were run. In, Ga and Zn count as bonded to O, F or N within 2.65, 2.35 and 2.5 Å, and to Cl within 0.35 more. Two anions are bonded within 2.1 Å, or 2.3 with Cl. A metal's count of O leaves out an added O₂. Its bond to O is broken or made if it passes that length by 0.15 Å on both sides.", "film's_making": "The film is modelled by 6 cubic, periodic and stoichiometric cells of 156 atoms, with no surface and no hydrogen of their own. A learned potential cooled each from a melt, at 10 K/ps from 1,900 to 700 K, at no pressure. 2 more of this film's cells were dropped for beginning to crystallise. r²SCAN relaxed the cells to zero pressure, though a cube keeps a shear stress of about 1 GPa, and aged them: it put a vacancy (neutral, and +2) or a proton at each O, or a hydride beside each metal atom, relaxed, undid that and relaxed again, and kept any form that was over 0.04 eV lower with no O–O or metal–metal bond. A wider search can still find lower ones. A sputtered or ALD film isn't made so, and its structure may differ.", "known_errors": "At 14 sites of seven such defects in two compositions, r²SCAN's search was repeated with about twice the starts and paths. Two, of F and Cl in an O's place, found lower starts and hadn't ended. Of the others' 14 lowest barriers, eight stayed within 0.05 eV, and six fell, by 3 to 23%, so a lower hop is often missed. Converged again in cells four times as large, in r²SCAN at the lower cutoff, 13 barriers moved by 0.06 eV (root mean square; 4% of their mean), and one of them by about 20%. Another, which moves 26 atoms, didn't converge there. At the same structures, 94 r²SCAN barriers, none of them O₂'s, differed in VASP by 0.05 eV (root mean square; 4% of their mean), and the oxide ion's by 9%. Against the RPA at the same structures, 131 barriers of F, Cl, N₂ and the oxide ion differed by 8% in r²SCAN, 4% in HSE06, 5% in DD-PBE0 and 14% in HISS (root mean squares, over their mean of 1.3 eV). But 31 of a peroxide were on average 5% under the RPA's in r²SCAN, and 28% over it in HSE06, 33% in DD-PBE0 and 55% in HISS. These defects' prefactors weren't tested, and nor was the harmonic approximation.", "lab_check": "We know of no measured barrier or rate that is surely this defect's, so these values are unchecked.", "cell": {"atoms": "In12 Ga12 Zn48 O84", "side_Å": 12.43, "film's_density_g/cm³": 5.7}, "site": "cell 2, site 146, an O that was chosen at random, apart from its cell's others", "charges": [{"charge": "−2", "start": {"it_is": "an oxide ion", "its_anions": [{"atom": "O", "its_metals_(and_how_many_O_each_has)": "Ga at 1.90 Å (5 O), Ga at 1.95 Å (5 O), Zn at 2.01 Å (4 O), Ga at 2.02 Å (5 O)", "Bader_charge_e": -1.33}]}, "other_charges'_lowest_forms,_with_electrons_at_the_conduction_edge": {"0": {"away_Å": 3.6, "over_this_start,_with_that_move_but_no_barrier_eV": {"r²SCAN": 1.99, "HSE06": 2.29, "DD-PBE0": 3.05, "HISS": 2.93, "HSE06, relaxed": 2.32}}, "−1": {"away_Å": 0.3, "over_this_start,_with_that_move_but_no_barrier_eV": {"HSE06, relaxed": 1.72}}}, "search": "22 relaxations at neighbouring places, 17 NEBs and 14 saddles, some of which may be the same", "hops": [{"hop": "the spare oxide ion moves on", "the_spare's_place_moves,_whichever_O_takes_it,_by_Å": 5.22, "saddles_on_the_way": 3, "film's_change": {"furthest_move": "O by 2.52 Å", "move_over_0.5_Å": "11 O, 3 Zn and 1 Ga", "bonds_broken": "1 In–O, 5 Ga–O and 7 Zn–O", "bonds_made": "1 In–O, 3 Ga–O and 7 Zn–O"}, "saddle": {"its_unstable_mode_moves_most": "O", "moving_O's_metals": "Ga at 1.96 Å (5 O), Zn at 1.99 Å (5 O), In at 2.09 Å (6 O)", "atoms_within_3.5_Å_of_the_moving_O_xyz": "O 0.00 0.00 0.00; Ga 0.45 1.81 -0.62; Zn -1.38 -0.44 -1.37; In 1.34 -0.01 1.60; O -1.23 1.62 -1.60; Ga -1.90 -0.29 1.79; O 1.23 2.11 1.10; O -2.73 -0.18 0.08; O -0.44 0.16 2.82; O 1.80 1.22 -1.86; O -0.02 -0.83 -2.82; O 1.37 -2.22 1.73; Zn -2.57 1.88 -0.12; Ga 0.85 -2.35 -2.09; O 3.22 -0.28 0.64; O -1.88 -2.19 1.96", "imaginary_wavenumber_cm⁻¹": 63}, "end": {"it_is": "an oxide ion", "its_anions": [{"atom": "O", "its_metals_(and_how_many_O_each_has)": "Zn at 1.97 Å (4 O), Zn at 2.00 Å (4 O), In at 2.18 Å (7 O), In at 2.19 Å (6 O)", "Bader_charge_e": -1.29}]}, "end_over_the_start_eV": {"r²SCAN": 0.48, "HSE06": 0.58, "DD-PBE0": 0.59, "HISS": 0.65, "HSE06, relaxed": 0.56}, "barrier_eV": {"r²SCAN": 1.0, "HSE06": 1.04, "DD-PBE0": 1.04, "HISS": 1.03, "HSE06, relaxed": 1.05}, "barrier's_range_across_methods": {"eV": 0.04, "percent_of_their_mean": 4}, "zero-point_change_eV": -0.03, "rates": {"100 °C": {"prefactor_THz": 270.0, "log10_of_the_rate_per_second": {"r²SCAN": 0.9, "HSE06": 0.3, "DD-PBE0": 0.4, "HISS": 0.5, "HSE06, relaxed": 0.3}, "range_in_decades": 0.6}, "250 °C": {"prefactor_THz": 280.0, "log10_of_the_rate_per_second": {"r²SCAN": 4.8, "HSE06": 4.4, "DD-PBE0": 4.4, "HISS": 4.5, "HSE06, relaxed": 4.4}, "range_in_decades": 0.4}, "400 °C": {"prefactor_THz": 290.0, "log10_of_the_rate_per_second": {"r²SCAN": 6.9, "HSE06": 6.7, "DD-PBE0": 6.7, "HISS": 6.7, "HSE06, relaxed": 6.6}, "range_in_decades": 0.3}}, "notes": ["Much of the cell rearranges on the way, so its barrier and prefactor may depend strongly on the cell's size."]}, {"hop": "the spare oxide ion moves on", "the_spare's_place_moves,_whichever_O_takes_it,_by_Å": 1.6, "saddles_on_the_way": 3, "film's_change": {"furthest_move": "O by 1.60 Å", "move_over_0.5_Å": "11 O and 4 Zn", "bonds_broken": "1 In–O, 2 Ga–O and 8 Zn–O", "bonds_made": "2 Ga–O and 11 Zn–O"}, "saddle": {"its_unstable_mode_moves_most": "O", "moving_O's_metals": "Zn at 1.97 Å (4 O), In at 2.06 Å (5 O), In at 2.18 Å (6 O)", "atoms_within_3.5_Å_of_the_moving_O_xyz": "O 0.00 0.00 0.00; Zn -0.26 1.27 1.48; In 0.43 -1.84 -0.83; In -0.49 1.31 -1.68; Zn -2.32 -0.68 0.75; O -1.09 2.45 0.22; Ga 2.60 0.64 -0.39; O -0.14 -0.75 -2.65; O 1.53 1.81 -1.47; O 1.63 -2.19 1.05; O -1.61 -2.44 -0.16; O 1.18 0.91 2.66; O -1.83 0.50 2.40; Zn 1.53 -1.07 2.68; O 2.74 -0.53 -1.87", "imaginary_wavenumber_cm⁻¹": 187}, "end": {"it_is": "an oxide ion", "its_anions": [{"atom": "O", "its_metals_(and_how_many_O_each_has)": "Ga at 1.91 Å (5 O), Ga at 1.93 Å (5 O), Ga at 1.93 Å (5 O)", "Bader_charge_e": -1.32}]}, "end_over_the_start_eV": {"r²SCAN": 0.63, "HSE06": 0.49, "DD-PBE0": 0.47, "HISS": 0.4, "HSE06, relaxed": 0.48}, "barrier_eV": {"r²SCAN": 1.27, "HSE06": 1.2, "DD-PBE0": 1.2, "HISS": 1.22, "HSE06, relaxed": 1.18}, "barrier's_range_across_methods": {"eV": 0.09, "percent_of_their_mean": 8}, "zero-point_change_eV": -0.02, "rates": {"100 °C": {"prefactor_THz": 26.0, "log10_of_the_rate_per_second": {"r²SCAN": -3.8, "HSE06": -2.8, "DD-PBE0": -2.8, "HISS": -3.1, "HSE06, relaxed": -2.5}, "range_in_decades": 1.2}, "250 °C": {"prefactor_THz": 27.0, "log10_of_the_rate_per_second": {"r²SCAN": 1.2, "HSE06": 1.8, "DD-PBE0": 1.9, "HISS": 1.6, "HSE06, relaxed": 2.1}, "range_in_decades": 0.9}, "400 °C": {"prefactor_THz": 27.0, "log10_of_the_rate_per_second": {"r²SCAN": 3.9, "HSE06": 4.4, "DD-PBE0": 4.4, "HISS": 4.3, "HSE06, relaxed": 4.6}, "range_in_decades": 0.7}}, "notes": ["Much of the cell rearranges on the way, so its barrier and prefactor may depend strongly on the cell's size."]}], "barriers_of_the_other_hops_that_were_found,_in_r²SCAN_at_the_lower_cutoff_eV": [1.46, 1.7]}, {"charge": "0", "start": {"it_is": "a peroxide ion", "bonds": ["O–O at 1.459 Å"], "its_anions": [{"atom": "O", "its_metals_(and_how_many_O_each_has)": "Ga at 1.94 Å (4 O), In at 2.21 Å (5 O)", "Bader_charge_e": -0.74}, {"atom": "O", "its_metals_(and_how_many_O_each_has)": "Zn at 2.08 Å (5 O), In at 2.14 Å (6 O)", "Bader_charge_e": -0.67}]}, "other_charges'_lowest_forms,_with_electrons_at_the_conduction_edge": {"−1": {"away_Å": 3.6, "over_this_start,_with_that_move_but_no_barrier_eV": {"HSE06, relaxed": -0.6}}, "−2": {"away_Å": 3.6, "over_this_start,_with_that_move_but_no_barrier_eV": {"r²SCAN": -1.99, "HSE06": -2.29, "DD-PBE0": -3.05, "HISS": -2.93, "HSE06, relaxed": -2.32}}}, "search": "36 relaxations at neighbouring places, 22 NEBs and 29 saddles, some of which may be the same", "hops": [{"hop": "the O–O bond passes to another pair of O", "saddles_on_the_way": 3, "film's_change": {"furthest_move": "O by 2.31 Å", "move_over_0.5_Å": "5 O and 1 Zn", "bonds_broken": "1 Ga–O and 2 Zn–O", "bonds_made": "1 In–O, 1 Ga–O and 2 Zn–O"}, "saddle": {"its_unstable_mode_moves_most": "O", "bonds": ["O–O at 1.977 Å", "O–O at 1.948 Å"], "its_anions": [{"atom": "O", "its_metals_(and_how_many_O_each_has)": "Zn at 1.87 Å (4 O), Zn at 1.93 Å (4 O), In at 2.16 Å (6 O)", "Bader_charge_e": -1.04}, {"atom": "O", "its_metals_(and_how_many_O_each_has)": "Ga at 1.91 Å (4 O), Zn at 2.08 Å (5 O), In at 2.15 Å (7 O)", "Bader_charge_e": -1.04}, {"atom": "O", "its_metals_(and_how_many_O_each_has)": "Zn at 2.20 Å (4 O), In at 2.25 Å (6 O), In at 2.49 Å (7 O)", "Bader_charge_e": -0.68}], "moving_O's_metals": "Zn at 2.20 Å (4 O), In at 2.25 Å (6 O), In at 2.49 Å (7 O)", "atoms_within_3.5_Å_of_the_moving_O_xyz": "O 0.00 0.00 0.00; O 0.89 1.74 0.01; O -0.80 -1.65 0.73; Zn 0.04 -1.03 -1.94; In -1.49 0.15 1.68; In 2.44 0.31 -0.38; Zn 0.92 -2.20 1.40; O 2.32 -0.78 1.48; O 1.97 -1.17 -1.82; O -2.48 1.56 0.55; Ga 0.66 2.50 1.74; O -0.10 -0.44 3.20; Zn -1.86 -2.63 -0.47; O -0.96 0.01 -3.22", "imaginary_wavenumber_cm⁻¹": 310}, "end": {"it_is": "a peroxide ion", "bonds": ["O–O at 1.531 Å"], "its_anions": [{"atom": "O", "its_metals_(and_how_many_O_each_has)": "Zn at 2.09 Å (4 O), In at 2.20 Å (6 O)", "Bader_charge_e": -0.69}, {"atom": "O", "its_metals_(and_how_many_O_each_has)": "Zn at 1.91 Å (4 O), Zn at 1.96 Å (4 O), In at 2.35 Å (6 O)", "Bader_charge_e": -0.75}]}, "end_over_the_start_eV": {"r²SCAN": 0.44, "HSE06": 0.4, "DD-PBE0": 0.38, "HISS": 0.31, "HSE06, relaxed": 0.39}, "barrier_eV": {"r²SCAN": 1.06, "HSE06": 1.4, "DD-PBE0": 1.45, "HISS": 1.64, "HSE06, relaxed": 1.39}, "barrier's_range_across_methods": {"eV": 0.58, "percent_of_their_mean": 42}, "zero-point_change_eV": -0.04, "rates": {"100 °C": {"prefactor_THz": 20.0, "log10_of_the_rate_per_second": {"r²SCAN": -1.1, "HSE06": -5.7, "DD-PBE0": -6.2, "HISS": -8.9, "HSE06, relaxed": -5.5}, "range_in_decades": 7.8}, "250 °C": {"prefactor_THz": 17.0, "log10_of_the_rate_per_second": {"r²SCAN": 3.0, "HSE06": -0.3, "DD-PBE0": -0.7, "HISS": -2.6, "HSE06, relaxed": -0.2}, "range_in_decades": 5.6}, "400 °C": {"prefactor_THz": 16.0, "log10_of_the_rate_per_second": {"r²SCAN": 5.2, "HSE06": 2.7, "DD-PBE0": 2.4, "HISS": 0.9, "HSE06, relaxed": 2.8}, "range_in_decades": 4.3}}}], "barriers_of_the_other_hops_that_were_found,_in_r²SCAN_at_the_lower_cutoff_eV": [1.26, 1.26, 1.48, 2.13, 2.13], "notes": ["In r²SCAN, HSE06, DD-PBE0, HISS and relaxed HSE06, another charge's lowest form lies under the top of every hop that was found, so it may sooner change its charge in a film that has free electrons. Doing so in place may take more."]}], "note_on_the_runs": "A run of rough relaxations has up to four, with the time of all and the steps of the longest.", "run_times": ["rough r²SCAN relaxations of a search, in our DFT code, 15 runs (157 atoms): 330 to 1,572 s each on 4 vCPUs (AMD EPYC, Intel Xeon).", "rough r²SCAN bands, with their saddles and descents, in our DFT code, 39 runs (157 atoms): 192 to 6,727 s each on 4 vCPUs (AMD EPYC, AMD EPYC 9755, Intel Xeon).", "r²SCAN saddle search and single point, in our DFT code, 3 runs (157 atoms): 275 to 404 s each on 8 vCPUs (AMD EPYC).", "single points in HSE06, DD-PBE0, HISS, with the search for lower states, in our DFT code, 6 runs (157 atoms): 35 to 61 s each on one H100.", "HSE06 saddle search and single point, in our DFT code, 3 runs (157 atoms): 27 to 31 s each on one H100.", "r²SCAN relaxation and single point, in our DFT code, 3 runs (157 atoms): 225 to 228 s each on 8 vCPUs (AMD EPYC).", "HSE06 relaxation and single point, in our DFT code, 3 runs (157 atoms): 20 to 39 s each on one H100.", "the whole cell's rough r²SCAN force constants, by finite differences, in our DFT code, 5 runs (157 atoms): 151 to 208 s each on one H100."]}